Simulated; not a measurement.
{"formula": "La3PtGa10", "space_group": "Pmmm", "property": "Bader charges", "method": {"name": "r²SCAN, with Bader's analysis of the density", "program": "our DFT code", "known_error": "In our tests on over 100 crystals, our DFT code's and VASP's mean charges of an element differed by 0.01 e in the median, and by about 0.3 e at most, in perchlorates, where our DFT code's match a calculation with all the electrons."}, "notes": ["Sites are numbered by element in the order of the structure's list, and are given only where an element's atoms differ by 0.05 e or more.", "A Bader charge is not an oxidation state: in a salt it's usually smaller, and in an alloy it also counts how the atoms share the space.", "Our own script averages the atoms' charges, and gives any maximum of the density on a bond between two like atoms of a non-metal or metalloid to those atoms.", "Electrons between the atoms, as in an electride, count as an atom's unless the density has a maximum there.", "The values leave out spin–orbit coupling."], "structure": {"cell": {"a": 4.342, "b": 4.412, "c": 15.353}, "sites": [["La", "1a", 0, 0, 0], ["La", "2s", 0.5, 0, 0.2527], ["Pt", "1d", 0.5, 0, 0.5], ["Ga", "2q", 0, 0, 0.4114], ["Ga", "2r", 0, 0.5, 0.1571], ["Ga", "2r", 0, 0.5, 0.316], ["Ga", "2t", 0.5, 0.5, 0.0806], ["Ga", "2t", 0.5, 0.5, 0.4122]], "relaxed_in": "r²SCAN", "starting_structure": "a guess, made by putting other elements into another crystal's structure, and relaxing or resizing it with learned potentials"}, "values": {"mean_charges_e": {"La": 1.45, "Pt": -1.42, "Ga": -0.29}, "charges_of_unlike_sites_e": {"Ga1": 0.22, "Ga2": -0.7, "Ga3": -0.53, "Ga4": -0.67, "Ga5": 0.21}, "mean_basin_volumes_Å3": {"La": 23.6, "Pt": 23.2, "Ga": 20.0}}, "ground_state": {"method": "r²SCAN", "program": "our DFT code", "energy_above_hull_meV_per_atom": 0, "magnetic_order": "none"}, "run_times": {"this_property": ["Our DFT code, r²SCAN single point with Bader charges (14 atoms, 288 k-points): 20 s on 16 vCPUs (AMD EPYC)."]}}